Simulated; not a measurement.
{"material": "6H SiC(0001)B on Pnnm RuAs₂(010)", "family": "junctions of semiconductors and insulators", "design": {"substrate": "RuAs2", "film": "SiC 6H", "fit": 1}, "method": "One abrupt interface between two stoichiometric slabs in vacuum, at 0 K, with the film strained to the substrate. Indices are on the axes of each space group's standard setting. Each crystal was relaxed beforehand in r²SCAN+rVV10 in VASP. The learned potential PET-MAD ranked its faces and endings, and with D3 chose the arrangement, and but for magnetic metals and some other magnets set the film's thinning and inner displacements and each slab's far face, which DFT holds as they are. r²SCAN+rVV10 in our DFT code (PAW, 480 eV, dipole correction) relaxed up to 6 Å on each side of the interface, and the same atoms of each slab alone, for up to three pairs of endings. The values are those of the pair with the highest work of separation less the cost of its two cuts, which is the potential's less what the bare slabs gain in DFT. Band edges are those of the unstrained bulk crystals in HSE06, plus any spin–orbit shift from r²SCAN in VASP, lined up by the atoms' potentials in each slab's middle, and followed to the interface along any field there.", "check_against_measurements": {"summary": "The valence offsets were compared with published measurements on 103 pairs, whatever face was measured, and the conduction offsets on 40, many of them derived from measured gaps. They were 0.91 and 0.93 eV off (root mean square). Half of the valence offsets were within 0.38 eV, but 19 missed by over 1 eV, and the worst by 3.9 eV. Sorted afterwards, those with a face that is said to be made neutral by a partly filled plane, or with a warning of a field, did no better than predicting no change, and those with a gap of over 6 eV were about 1.2 eV off. The work and the dipole are unchecked. About a fifth of the library was added after this comparison: most of its magnets, ordered alloys and semimetals, every crystal of over 24 atoms, and those with Pr, Nd or a noble gas.", "properties": {"valence offset": {"bar": "missed, with a mean error in a change of 0.92 eV, against a bar of 0.35 and 1.76 for predicting no change", "least_change_taken_as_resolved": "0.95 eV"}, "conduction offset": {"bar": "missed, with a mean error in a change of 0.70 eV, against a bar of 0.35 and 1.42 for predicting no change", "least_change_taken_as_resolved": "0.95 eV"}}}, "warnings": ["Nothing tests how far the two crystals would react in time, or whether this interface could be grown. Other faces, endings or oxygen contents can give very different values."], "caution": "Some of these results are doubtful; see the notes after them.", "substrate": {"formula": "RuAs2", "space_group": "Pnnm", "lattice_lengths_A": [5.427, 6.193, 2.992], "face": "(010)", "cells_in_the_ending": 1, "outer_planes_before_relaxing": "As, Ru at 0.8 Å, As at 1.7 Å", "on_the_relaxed_bare_face": "each element's outermost atom lies at a depth of 0.0 Å for As and 1.0 Å for Ru", "hse06_gap_eV": 1.0, "r2scan_rvv10_gap_without_spin_orbit_coupling_eV": 0.62, "spin_orbit_coupling_included": true, "bare_ionisation_energy_eV": 5.89, "bare_electron_affinity_eV": 4.89}, "film": {"formula": "SiC", "space_group": "P6_3mc (6H)", "lattice_lengths_A": [3.074, 3.074, 15.086], "face": "(0001)B", "cells_in_the_ending": 4, "outer_planes_before_relaxing": "C₃, Si₄ at 0.6 Å, C₄ at 2.5 Å", "on_the_relaxed_bare_face": "each element's outermost atom lies at a depth of 0.0 Å for C and 0.5 Å for Si", "note": "The lattice lengths are the unstrained crystal's, and the bare levels the strained film's.", "hse06_gap_eV": 2.91, "r2scan_rvv10_gap_without_spin_orbit_coupling_eV": 2.36, "spin_orbit_coupling_included": false, "bare_ionisation_energy_eV": 7.4, "bare_electron_affinity_eV": 4.48}, "fit": "4 cells of SiC(0001)B on 2 of RuAs₂(010), with [2-1-10] along [001], in 32.5 Å² and 120 atoms; the film is strained by +1.9% and −2.7% in the plane and +0.1% along its normal", "values": {"valence_offset_eV": -0.66, "conduction_offset_eV": 1.25, "work_of_separation_J_per_m2": 3.07, "shortest_distance_across_A": 1.9, "interface_dipole_eV": 0.84, "alignment": "straddling (type I), with the lower conduction edge in RuAs₂ and the higher valence edge in RuAs₂"}, "standard_errors": {"valence_offset_eV": 0.05, "conduction_offset_eV": 0.05, "interface_dipole_eV": 0.05}, "definitions": {"valence_offset_eV": "The film's valence edge less the substrate's.", "conduction_offset_eV": "The film's conduction edge less the substrate's.", "work_of_separation_J_per_m2": "The energy to part the interface into two relaxed slabs, with the film still strained.", "shortest_distance_across_A": "The shortest distance between an atom of the substrate and one of the film.", "interface_dipole_eV": "How far joining raises the film's levels against the substrate's, from where a common vacuum level puts them.", "standard_errors": "Rough allowances for tied endings, a field in a slab, charge in r²SCAN's bands or a semimetal's gap on the k-mesh. They aren't statistical, and leave out the method's own error."}, "search": ["the learned potential PET-MAD, with D3's dispersion, relaxed 48 placings of 3 pairs of endings, and has a work of separation of 3.32 J/m² for this one", "RuAs₂ ends, before relaxing and in one cell of its face, in As, Ru at 0.8 Å, As at 1.7 Å", "SiC(0001)B is made neutral by a partly filled outer plane, and ends, before relaxing and in 4 cells of its face, in C₃, Si₄ at 0.6 Å, C₄ at 2.5 Å"], "other_endings": ["in the same DFT with SiC ending in Si, C₄ at 1.9 Å, Si₄ at 2.5 Å, which ranks 1.09 J/m² behind: valence offset −1.14 eV, conduction offset +0.77 eV, dipole −1.22 eV and work of separation 1.78 J/m², with a bare ionisation energy of 5.81 eV for SiC and C–As nearest across (its joined cell's furthest atom, of Si, moved 1.55 Å; less sure, for a field in a slab, next to no gap in the joined cell, states deep in a bare slab's gap, a rearranged joined cell and a rearranged bare slab)", "in the same DFT with SiC ending in Si, C₄ at 1.9 Å, Si₄ at 2.5 Å, which ranks 1.15 J/m² behind: valence offset −1.11 eV, conduction offset +0.80 eV, dipole −1.28 eV and work of separation 1.75 J/m², with a bare ionisation energy of 5.73 eV for SiC and C–As nearest across (its joined cell's furthest atom, of Si, moved 1.55 Å; less sure, for next to no gap in the joined cell, states deep in a bare slab's gap, a rearranged joined cell and a rearranged bare slab)"], "bonding": "shortest distance across 1.90 Å (C–As, the film's atom first); contacts within 1.17 times their covalent radii and 0.7 Å of both atoms' shortest: C–As 3.1 per nm² at 1.90 Å, C–Ru 6.2 per nm² at 2.24 Å, Si–As 9.2 per nm² at 2.38–2.39 Å", "structure": {"cell_A": [[-5.983, 0.0, 0.0], [-2.992, -5.427, 0.0], [0.0, 0.0, 60.48]], "symbols": "As Ru As As Ru As As Ru As As Ru As As Ru As As Ru As As Ru As As Ru As As Ru As As Ru As As Ru As As Ru As As Ru As As Ru As As Ru As As Ru As C Si Si Si Si C C C C Si Si Si Si C C C C Si Si Si Si C C C C Si Si Si Si C C C C Si Si Si Si C C C C Si Si Si Si C C C C Si Si Si Si C C C C Si Si Si Si C C C C Si Si Si Si C C C", "substrate_atoms": 48, "positions_from_the_learned_potential_A": [[-5.98, -0.9, 6.91], [-4.49, -2.64, 7.85], [-5.98, -4.47, 8.57], [-4.48, -1.78, 10.04], [-5.98, -5.42, 10.85], [-4.48, -3.65, 11.68], [-5.98, -0.93, 13.11], [-4.49, -2.71, 13.94], [-5.98, -4.5, 14.76], [-4.49, -1.79, 16.2], [-2.99, 0.0, 17.03], [-4.49, -3.64, 17.86], [-5.98, -0.93, 19.3], [-4.49, -2.71, 20.13], [-5.98, -4.5, 20.96], [-4.49, -1.79, 22.4], [-2.99, 0.0, 23.22], [-4.49, -3.64, 24.05], [-5.99, -0.93, 25.48], [-4.49, -2.71, 26.29], [-6.0, -4.52, 27.13], [-4.49, -1.68, 28.46], [-2.99, -0.03, 29.4], [-4.49, -3.66, 29.8], [-2.99, -0.9, 6.91], [-1.5, -2.64, 7.85], [-2.98, -4.47, 8.57], [-1.49, -1.78, 10.04], [-8.97, -5.42, 10.85], [-7.47, -3.65, 11.68], [-2.99, -0.93, 13.11], [-7.48, -2.71, 13.94], [-2.99, -4.5, 14.76], [-1.5, -1.79, 16.2], [0.0, 0.0, 17.03], [-7.48, -3.64, 17.86], [-2.99, -0.93, 19.3], [-7.48, -2.71, 20.13], [-2.99, -4.5, 20.96], [-1.5, -1.79, 22.4], [0.0, 0.0, 23.22], [-7.48, -3.64, 24.05], [-2.99, -0.93, 25.48], [-1.5, -2.71, 26.35], [-2.98, -4.52, 27.13], [-1.5, -1.68, 28.57], [-5.99, -0.04, 29.39], [-7.47, -3.45, 30.63], [-7.48, -5.16, 53.57], [-2.84, -4.38, 52.44], [-6.14, -4.37, 52.45], [-4.49, -1.34, 52.47], [-1.5, -1.58, 51.87], [-7.48, -3.34, 51.61], [-4.49, -3.36, 52.1], [-2.98, -0.65, 51.61], [-6.01, -0.65, 51.61], [-7.48, -3.35, 49.73], [-4.49, -3.34, 49.93], [-3.0, -0.62, 49.74], [-5.98, -0.62, 49.74], [-7.48, -5.13, 49.14], [-4.49, -5.11, 49.18], [-3.01, -2.42, 49.18], [-5.97, -2.42, 49.18], [-7.48, -5.14, 47.27], [-4.49, -5.14, 47.27], [-2.99, -2.43, 47.27], [-5.98, -2.43, 47.27], [-7.48, -3.35, 46.64], [-4.49, -3.35, 46.64], [-2.99, -0.64, 46.64], [-5.98, -0.64, 46.64], [-7.49, -3.36, 44.75], [-4.5, -3.36, 44.75], [-3.0, -0.65, 44.75], [-5.99, -0.65, 44.75], [-3.0, -4.29, 44.12], [-6.0, -4.29, 44.12], [-4.5, -1.57, 44.12], [-1.51, -1.57, 44.12], [-3.0, -4.3, 42.24], [-5.99, -4.3, 42.24], [-4.5, -1.59, 42.24], [-1.5, -1.59, 42.24], [-7.49, -5.23, 41.61], [-4.5, -5.23, 41.61], [-3.0, -2.51, 41.61], [-5.99, -2.51, 41.61], [-7.49, -5.21, 39.72], [-4.5, -5.21, 39.72], [-3.0, -2.5, 39.72], [-5.99, -2.5, 39.72], [-3.0, -4.29, 39.09], [-5.99, -4.29, 39.09], [-4.5, -1.57, 39.09], [-1.5, -1.57, 39.09], [-2.99, -4.28, 37.2], [-5.98, -4.28, 37.2], [-4.49, -1.57, 37.2], [-1.5, -1.57, 37.2], [-7.48, -3.35, 36.56], [-4.49, -3.35, 36.56], [-2.99, -0.64, 36.57], [-5.98, -0.64, 36.58], [-7.48, -3.34, 34.68], [-4.49, -3.33, 34.68], [-2.99, -0.62, 34.7], [-5.99, -0.62, 34.7], [-7.48, -5.12, 34.06], [-4.49, -5.12, 34.1], [-2.98, -2.4, 34.05], [-6.0, -2.4, 34.05], [-7.48, -5.3, 32.18], [-4.49, -5.17, 32.23], [-3.03, -2.34, 32.16], [-5.94, -2.34, 32.16], [-4.49, -3.35, 31.69], [-2.96, -0.62, 31.54], [-6.01, -0.62, 31.54]], "relaxed_positions_A": [[-5.98, -0.9, 6.91], [-4.49, -2.64, 7.85], [-5.98, -4.47, 8.57], [-4.48, -1.78, 10.04], [-5.98, -5.42, 10.85], [-4.48, -3.65, 11.68], [-5.98, -0.93, 13.11], [-4.49, -2.71, 13.94], [-5.98, -4.5, 14.76], [-4.49, -1.79, 16.2], [-2.99, 0.0, 17.03], [-4.49, -3.64, 17.86], [-5.98, -0.93, 19.3], [-4.49, -2.71, 20.13], [-5.98, -4.5, 20.96], [-4.49, -1.79, 22.4], [-2.99, 0.0, 23.22], [-4.49, -3.64, 24.05], [-5.99, -0.94, 25.48], [-4.49, -2.71, 26.29], [-5.97, -4.52, 27.14], [-4.49, -1.68, 28.51], [-2.94, -0.03, 29.39], [-4.49, -3.63, 29.83], [-2.99, -0.9, 6.91], [-1.5, -2.64, 7.85], [-2.98, -4.47, 8.57], [-1.49, -1.78, 10.04], [-8.97, -5.42, 10.85], [-7.47, -3.65, 11.68], [-2.99, -0.93, 13.11], [-7.48, -2.71, 13.94], [-2.99, -4.5, 14.76], [-1.5, -1.79, 16.2], [0.0, 0.0, 17.03], [-7.48, -3.64, 17.86], [-2.99, -0.93, 19.3], [-7.48, -2.71, 20.13], [-2.99, -4.5, 20.96], [-1.5, -1.79, 22.4], [0.0, 0.0, 23.22], [-7.48, -3.64, 24.05], [-2.99, -0.94, 25.48], [-1.5, -2.75, 26.35], [-3.0, -4.52, 27.14], [-1.5, -1.68, 28.58], [-6.03, -0.04, 29.39], [-7.48, -3.41, 30.72], [-7.48, -5.14, 53.6], [-2.84, -4.35, 52.47], [-6.14, -4.35, 52.47], [-4.49, -1.31, 52.49], [-1.5, -1.56, 51.9], [-7.48, -3.32, 51.63], [-4.49, -3.34, 52.12], [-2.98, -0.63, 51.63], [-6.01, -0.63, 51.63], [-7.48, -3.33, 49.76], [-4.49, -3.32, 49.95], [-3.0, -0.6, 49.76], [-5.98, -0.6, 49.76], [-7.48, -5.11, 49.17], [-4.49, -5.08, 49.21], [-3.01, -2.4, 49.21], [-5.97, -2.4, 49.21], [-7.48, -5.12, 47.3], [-4.49, -5.12, 47.3], [-2.99, -2.41, 47.3], [-5.99, -2.41, 47.3], [-7.48, -3.33, 46.66], [-4.49, -3.33, 46.66], [-2.99, -0.62, 46.66], [-5.99, -0.62, 46.66], [-7.49, -3.34, 44.78], [-4.5, -3.34, 44.78], [-3.0, -0.63, 44.78], [-6.0, -0.63, 44.78], [-3.0, -4.27, 44.15], [-6.0, -4.27, 44.15], [-4.5, -1.55, 44.15], [-1.51, -1.55, 44.15], [-3.0, -4.28, 42.26], [-5.99, -4.28, 42.26], [-4.5, -1.56, 42.26], [-1.5, -1.56, 42.26], [-7.49, -5.2, 41.64], [-4.5, -5.2, 41.64], [-3.0, -2.49, 41.64], [-5.99, -2.49, 41.64], [-7.49, -5.19, 39.75], [-4.5, -5.19, 39.75], [-3.0, -2.48, 39.75], [-5.99, -2.48, 39.75], [-3.0, -4.27, 39.11], [-5.99, -4.27, 39.11], [-4.5, -1.55, 39.11], [-1.5, -1.55, 39.11], [-2.99, -4.26, 37.22], [-5.98, -4.26, 37.22], [-4.49, -1.54, 37.22], [-1.5, -1.54, 37.22], [-7.48, -3.33, 36.59], [-4.49, -3.33, 36.59], [-2.99, -0.62, 36.6], [-5.98, -0.62, 36.6], [-7.48, -3.32, 34.7], [-4.49, -3.32, 34.7], [-2.99, -0.6, 34.72], [-5.99, -0.6, 34.72], [-7.48, -5.1, 34.09], [-4.49, -5.1, 34.13], [-2.98, -2.39, 34.07], [-6.0, -2.39, 34.07], [-7.48, -5.28, 32.21], [-4.49, -5.16, 32.25], [-3.04, -2.33, 32.16], [-5.94, -2.33, 32.16], [-4.49, -3.34, 31.71], [-2.96, -0.59, 31.56], [-6.01, -0.59, 31.56]], "largest_force_eV_per_A": 0.027}, "notes_on_the_results": {"warnings": ["The slab of SiC carries a field, by which its levels are put 0.35 eV higher at the interface than in its middle. The values are less sure for that.", "Alone, the slab of SiC has states deep in its gap, as a face that isn't fully reconstructed does. Its bare levels, the dipole and the work may therefore be far from a real surface's, and so may the line-up where the crystals hardly bond.", "The joined cell has next to no gap in r²SCAN, so the offsets depend on how the states there are filled."]}, "run_times": ["structure search with the learned potential PET-MAD and D3 (120 atoms): 423 s on 16 vCPUs (AMD EPYC).", "r²SCAN+rVV10 potentials and edges of a bulk crystal in our DFT code, 2 runs (6 to 12 atoms): 9 to 10 s each on 16 vCPUs (AMD EPYC).", "HSE06 band edges of a bulk crystal in our DFT code, 2 runs (6 to 12 atoms): 8 to 13 s each on 16 vCPUs (AMD EPYC, Intel Xeon).", "r²SCAN+rVV10 relaxation of a slab in our DFT code, 7 runs (48 to 120 atoms): 60 to 897 s each on 16 vCPUs (AMD EPYC, Intel Xeon).", "r²SCAN+rVV10 single point of a slab in our DFT code, 7 runs (48 to 120 atoms): 18 to 389 s each on 16 vCPUs (AMD EPYC, Intel Xeon)."]}